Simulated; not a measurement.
{"formula": "Fr2PdP2", "space_group": "Cmcm", "property": "effective masses", "method": {"name": "r²SCAN+rVV10 without spin–orbit coupling or phonons, as the bare bands' conductivity masses, averaged over each edge's carriers at 300 K", "program": "The DFT code and BoltzTraP2 26.3.1", "known_error": "In our tests against HSE06 with spin–orbit coupling, r²SCAN's mean masses were 8% off for the electrons of 12 semiconductors and 13% off for the holes of nine, which were mostly too light."}, "notes": ["A carrier's mass is the harmonic mean over directions.", "The distance to the next band is the least at one k-point, among the states within 0.1 eV of the edge.", "Coordinates of k are in the reciprocal axes of the conventional cell.", "The remaining notes are on the crystal's structure and ground state.", "Nearly all the compounds of Fr from which the hull is built are copies of like elements' compounds, so a missing competing phase is likelier than usual."], "caution": "The crystal's structure or ground state is in some doubt; see the notes after the results.", "structure": {"cell": {"a": 6.966, "b": 15.027, "c": 6.226}, "sites": [["Fr", "4c", 0, 0.2143, 0.25], ["Fr", "4c", 0, 0.5861, 0.25], ["Pd", "4a", 0, 0, 0], ["P", "8g", 0.1555, 0.9014, 0.25]], "relaxed_in": "r²SCAN+rVV10", "starting_structure": "a guess, made by putting other elements into another crystal's structure, with its cell estimated from like compounds, by learned potentials and a fit to DFT's volumes"}, "values": {"electron_mass_mₑ": 0.69, "electron_masses_by_direction_mₑ": {"along a": 0.57, "along c": 0.72, "along b": 0.83}, "electron_density_of_states_mass_mₑ": 1.7, "effective_density_of_conduction_states_at_300_K_per_cm3": 5.4e+19, "conduction_bottom_at": "near k = (0.37, 0.99, 0.28)", "distance_to_the_next_conduction_band_eV": 0.44, "hole_mass_mₑ": 1.1, "hole_masses_by_direction_mₑ": {"along c": 0.58, "along a": 1.2, "along b": 4.0}, "hole_density_of_states_mass_mₑ": 2.1, "effective_density_of_valence_states_at_300_K_per_cm3": 7.6e+19, "valence_top_at": "near k = (0, 0, 0.47)", "distance_to_the_next_valence_band_eV": 0.0}, "ground_state": {"method": "r²SCAN+rVV10", "program": "dft", "energy_above_hull_meV_per_atom": 0, "magnetic_order": "none"}, "notes_on_the_results": {"notes": ["The remaining notes are on the crystal's structure and ground state.", "At its size, the gap in r²SCAN+rVV10 is typically 20 to 40% too narrow, by our tests, and can be under half the real one."]}, "run_times": {"this_property": ["r²SCAN+rVV10 single point with band energies, 2 runs (10 atoms, 36 k-points): 33 s (bands at 36 k-points) and 60 s (bands at 2 k-points) on 4 vCPUs (Intel Xeon).", "r²SCAN+rVV10 single point with band energies, 5 runs (10 atoms, 36 k-points): from 24 s (bands at 320 k-points) to 49 s (bands at 218 k-points) on 16 vCPUs, summing to 2.8 min.", "BoltzTraP2, band interpolation and Boltzmann transport (10 atoms, 4 bands, 595 irreducible k-points): 11 s on 4 vCPUs (AMD EPYC).", "Together these used 52 vCPU-minutes."]}}